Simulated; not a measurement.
{"reaction": "TiHF3 + SiH4 → TiH2F2 + SiH3F", "what": "Exchange of ligands in the gas: F on Ti changes places with H on the Si of SiH4.", "about": "One reaction of two uncharged molecules in the gas. The first is a precursor for atomic layer or chemical vapour deposition, a fragment of one or the product of its earlier exchanges, and the other a co-reactant, etchant, by-product or radical that it may meet. Such reactions run where doses overlap, and are only analogues of those on a surface. The reaction was listed by rule, so the same pair may react faster in another way, and its molecules may never have been made. Each is taken as a monomer, though some, such as BH3 and many of Al's, dimerise. Formulas show which atoms are joined, and no multiple bonds.", "method": {"program": "PySCF 2.15.1, in Gaussian basis sets with density fitting. Elements beyond Kr have scalar-relativistic core potentials, and lighter ones no relativity.", "search": "The learned potential OrbMol-v2 searched each molecule's shapes, conformers and spins. It sought the path from random guesses with the bonds half made, and by drawing the free molecules together, and followed each saddle down on both sides. Isomers of one complex are taken to interconvert freely.", "structures": "The lowest few forms of each molecule and the lowest path's saddles were relaxed in ωB97X-D3(BJ), in def2-TZVP with def2-SVP on C and H. So were that path's intermediates, and the reactants' complex and the deepest one where the potential binds them by over 34 kJ/mol, in one whole spin. That functional also gave the harmonic vibrations (by finite differences), the dipoles, the Mayer bond orders and the Hirshfeld charges, whose free atoms are spherical, spin-restricted Hartree–Fock ones.", "energies": "Single points on those structures in def2-TZVPD, with no counterpoise correction. ωB97M-V is the main method, and each molecule has the spin that is lowest in it. Open shells are unrestricted, and so is a singlet saddle, pair's complex or molecule with a partly filled d shell, where ωB97X-D3(BJ) finds that lower. Those states were tested for stability only in that functional, from which the others start. The d⁰ molecules of Cr, Ru and Os were tested too, unless a doubt says otherwise, but are taken as open shells only where all four functionals prefer that by 8 kJ/mol or more, since exact exchange favours it. Other singlet molecules are restricted and untested. r²SCAN has no exact exchange, and usually puts barriers too low. Spin–orbit coupling is left out, but for the levels of free O, OH and halogen atoms, which are from separate first-order PBE0 runs in our DFT code.", "CCSD(T)": "On restricted Hartree–Fock orbitals with a frozen core, in def2-TZVPP, plus MP2's change on going to def2-QZVPP. It isn't extrapolated to a complete basis. Transition metals' outer s and p shells, and the d shells of Ga to Br and In to I, are correlated in these valence bases with no counterpoise correction, which overbinds their saddles and complexes (by up to 26 kJ/mol, or 39%, in a few tests in MP2).", "thermal_terms": "Ideal gases at 1 bar, of rigid rotors with unscaled harmonic vibrations, each in one conformer. The entropy of modes under about 100 cm⁻¹ is damped by Grimme's formula. All the methods share these terms.", "rates": "Transition-state theory from the free reactants over each saddle, with Eckart's tunnelling. That is in series with their meeting, as hard spheres 5 Å across, and with the products' parting, by detailed balance with such a meeting (or for a single product, with its falling apart at kT/h). They're forward rates, in the limit of high pressure, with any complex in a steady state. An error of 10 kJ/mol changes one eightfold at 300 °C. The shared entropies' error can be tenfold too, and isn't in the spread."}, "known_errors": ["Against measurements on small molecules, ωB97M-V missed three of our five marks. Its reaction enthalpies are off by 7 kJ/mol on average (8%) in 27 cases with no transition metal, which passed, and by 20 (24%) in 14 with one, which missed. Its 16 rates of abstraction are off threefold on average, which passed. Its 12 other rates are off twentyfold, and their changes between like cases by 106%, which missed. The worst are its only two of transition metals: Ti(NMe2)4 with NH3 is ten million times too slow, for no known reason, and Fe(CO)4 with H2, which changes spin, 20,000 times too fast. Its 20 activation energies are off by 7 kJ/mol (42%), which missed. In that order CCSD(T), which lacks that Ti case, is off by 6%, 16%, elevenfold, eightfold and 21%. Four more cases have no calculated rate. Nearly all the rates are of silanes and germanes, and none is of Mo, W, Ru, Rh or Ir, nor of an exchange between centres, a silylation, an addition to an oxo or a transfer of O.", "In 47 random cases with a rate, most of them small, a separate search from other random starts gave one over ten times higher in 1 (2%), by 300,000 times, and over ten times lower in 2.", "DFT refines only the potential's lowest saddle for a stage, unless that fails. "], "molecules": {"TiHF3": {"spin": "singlet", "reacting_bonds": ["Ti–F 1.75 Å, order 0.98"], "dipole_D": 0.28, "symmetry_number": 3}, "SiH4": {"spin": "singlet", "reacting_bonds": ["Si–H 1.48 Å, order 0.96"], "charges_e": ["Si +0.29"], "dipole_D": 0.0, "symmetry_number": 12}, "TiH2F2": {"spin": "singlet", "reacting_bonds": ["Ti–H 1.68 Å, order 0.97"], "dipole_D": 0.52, "symmetry_number": 2}, "SiH3F": {"spin": "singlet", "reacting_bonds": ["Si–F 1.61 Å, order 1.06"], "charges_e": ["Si +0.43"], "dipole_D": 1.32, "symmetry_number": 3}}, "reaction_enthalpy_at_298_K_kJ_mol": {"ωB97M-V": 88.8, "PW6B95-D3(BJ)": 94.0, "PBE0-D3(BJ)": 99.7, "r²SCAN-D4": 106.7, "CCSD(T)": 92.4, "range": "17.9 kJ/mol, 19% of their mean size", "signs": "agree"}, "of_which_zero_point_kJ_mol": -1.4, "reaction_entropy_at_298_K_J_mol_K": 17.0, "ωB97M-V_reaction_free_energy_at_1_bar_kJ_mol": {"100 °C": 82.4, "200 °C": 80.7, "300 °C": 78.9, "400 °C": 77.2}, "paths": [{"whole_spin": "singlet", "tries": 192, "path": "The lowest found. A lower one may exist.", "stages": [{"saddle_between": "the reactants' complex and the products' complex, by descents in DFT", "imaginary_mode_cm-1": "311i", "enthalpy_over_the_free_reactants_at_298_K_kJ_mol": {"ωB97M-V": 86.6, "PW6B95-D3(BJ)": 81.1, "PBE0-D3(BJ)": 82.0, "r²SCAN-D4": 83.1, "CCSD(T)": 80.4, "range": "6.2 kJ/mol, 8% of their mean size", "signs": "agree"}, "of_which_zero_point_kJ_mol": 8.1, "entropy_at_298_K_J_mol_K": -135.4, "parting": ["Ti–F 1.99 Å, order 0.39", "Si–H 1.71 Å, order 0.42"], "forming": ["Ti–H 1.76 Å, order 0.55", "Si–F 1.83 Å, order 0.57"], "other_bonds_between_the_two": ["Ti–Si 2.91 Å, order 0.25"], "charge_on_the_first_reactants_atoms_e": -0.05, "structure_Å": "Ti 0.00 0.00 0.00; F -0.49 1.60 -1.07; F 1.36 0.59 0.93; F 0.26 -1.19 -1.26; H -0.74 -0.94 1.14; Si -2.22 1.81 -0.51; H -2.92 0.92 -1.47; H -1.62 0.53 0.46; H -3.05 1.99 0.71; H -2.11 3.20 -1.02"}], "lowest_complexes_found": [{"what": "the products' complex", "enthalpy_over_the_free_reactants_at_298_K_kJ_mol": {"ωB97M-V": 54.2, "PW6B95-D3(BJ)": 59.5, "PBE0-D3(BJ)": 65.5, "r²SCAN-D4": 72.3, "range": "18.1 kJ/mol, 29% of their mean size", "signs": "agree"}, "entropy_at_298_K_J_mol_K": -123.2, "parting": ["Ti–F 2.17 Å, order 0.21", "Si–H 2.55 Å, order 0.07"], "forming": ["Ti–H 1.69 Å, order 0.88", "Si–F 1.66 Å, order 0.82"], "charge_on_the_first_reactants_atoms_e": -0.16}]}], "rates": {"°C": [100, 200, 300, 400], "log10_rate_constant_cm3_per_molecule_and_s": {"ωB97M-V": [-25.7, -23.0, -21.2, -19.9], "PW6B95-D3(BJ)": [-24.9, -22.3, -20.7, -19.5], "PBE0-D3(BJ)": [-25.0, -22.4, -20.7, -19.5], "r²SCAN-D4": [-25.2, -22.6, -20.8, -19.6], "CCSD(T)": [-24.8, -22.3, -20.6, -19.4], "range": [0.9, 0.7, 0.6, 0.5]}, "ωB97M-V_log10_chance_per_collision": [-16.3, -13.7, -11.9, -10.7], "ωB97M-V_limited_at_300_°C_by": "a saddle", "ωB97M-V_tunnelling_factor_at_the_highest_saddle": [0.9, 0.91, 0.92, 0.93]}, "run_times": ["search over shapes, conformers and spins, with the learned potential OrbMol-v2, 4 runs (5 atoms): 13 to 18 s each on 4 vCPUs (AMD EPYC, Intel Xeon).", "ωB97X-D3(BJ) relaxations and vibrations, and single points in four functionals, in PySCF, 4 runs (5 atoms): 24 to 113 s each on 4 vCPUs (AMD EPYC).", "search for a reaction's path, with the learned potential OrbMol-v2, 2 runs (10 atoms): 180 to 451 s each on 16 vCPUs (AMD EPYC).", "ωB97X-D3(BJ) saddle search and vibrations, and single points in four functionals, in PySCF (10 atoms): 910 s on 8 vCPUs (AMD EPYC).", "ωB97X-D3(BJ) relaxation of a complex, its vibrations, and single points in four functionals, in PySCF (10 atoms): 431 s on 8 vCPUs (AMD EPYC).", "CCSD(T) in a triple-zeta basis, and MP2 in that and a quadruple-zeta one, in PySCF (10 atoms): 1,516 s on 16 vCPUs (AMD EPYC).", "CCSD(T) in a triple-zeta basis, and MP2 in that and a quadruple-zeta one, in PySCF (5 atoms): 88 s on 8 vCPUs (AMD EPYC).", "CCSD(T) in a triple-zeta basis, and MP2 in that and a quadruple-zeta one, in PySCF, 3 runs (5 atoms): 18 to 105 s each on 4 vCPUs (AMD EPYC)."]}